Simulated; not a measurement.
{"material": "C2/m TaSb₂(10-1) on Pnma SrIn₂O₄(100)", "family": "metals on semiconductors and insulators", "design": {"substrate": "SrIn2O4", "film": "TaSb2", "fit": 1}, "method": "One abrupt interface between two stoichiometric slabs in vacuum, at 0 K, with the film strained to the substrate. Indices are on the axes of each space group's standard setting. Each crystal was relaxed beforehand in r²SCAN+rVV10 in VASP. The learned potential PET-MAD ranked its faces and endings, and with D3 chose the arrangement, and but for magnetic metals and some other magnets set the film's thinning and inner displacements and each slab's far face, which DFT holds as they are. r²SCAN+rVV10 in our DFT code (PAW, 480 eV, dipole correction) relaxed up to 6 Å on each side of the interface, and the same atoms of each slab alone, for up to three pairs of endings. The values are those of the pair with the highest work of separation less the cost of its two cuts, which is the potential's less what the bare slabs gain in DFT. Band edges are those of the unstrained bulk crystals in HSE06, plus any spin–orbit shift from r²SCAN in VASP, lined up by the atoms' potentials in each slab's middle, and followed to the interface along any field there.", "check_against_measurements": {"summary": "The barriers were compared with published measurements on 249 pairs, whatever face was measured and with a pair's two barriers related by its measured gap, and were 0.45 eV off for electrons and 0.53 for holes (root mean square), with the largest misses on wide gaps. Their differences between two substrates under one metal beat predicting none, though for electrons only narrowly without the gaps of over 5 eV, but those between two metals on one substrate didn't: they were 0.44 eV off against 0.38, though 70% of those measured at 0.2 eV or more had the right sign. The works were compared with those of 62 pairs, mostly from liquid drops on ceramics or glass and then raised by 28% (the median by which the solid metals' calculated surface energies exceed their liquids' measured surface tensions), and were 0.76 J/m² too high on average, most of all on nitrides, SiC and diamond, and their differences were worse than predicting none (1.04 against 0.54 J/m²). The dipole is unchecked. Where two metals' barriers were calculated to differ by 0.65 eV or more, the measured difference was typically a third of that, so a ranking of metals is the calculation's, and may not hold in real contacts. The 25 electron barriers that were calculated at 0.6 eV or less, with 1.5 eV or more for holes, were 0.5 eV too low on average. About a fifth of the library was added after this comparison: most of its magnets, ordered alloys and semimetals, every crystal of over 24 atoms, and those with Pr, Nd or a noble gas. Eleven electron barriers with those metals, seven of them Cr's, were then 0.77 eV off, or 0.43 without Cr on BN, which was 2.2 eV too low. Three more were stopped unfinished.", "properties": {"electron barrier": {"bar": "missed, with an error in a change of substrate of 0.63 eV, against a bar of 0.40 and 1.31 for predicting no change", "least_change_taken_as_resolved": "0.65 eV"}, "hole barrier": {"bar": "missed, with an error in a change of substrate of 0.80 eV, against a bar of 0.40 and 1.71 for predicting no change", "least_change_taken_as_resolved": "0.8 eV"}}, "failed": {"a barrier's change between two metals on one substrate": "an error of 0.44 eV, against a bar of 0.40 and 0.38 for predicting no change", "work of separation": "an error in a change of 1.04 J/m², against a bar of 0.45 and 0.54 for predicting no change"}}, "known_limit": "Against measurements of liquid metals on crystals with a gap, this method's works of separation did worse than predicting no change. They are those of ideal, clean faces, and can be many times the measured ones, above all on diamond, SiC and nitrides.", "warnings": ["Only those faces of SrIn₂O₄ that have small cells were tried, so it may have one of lower energy.", "Nothing tests how far the two crystals would react in time, or whether this interface could be grown. Other faces, endings or oxygen contents can give very different values."], "caution": "Some of these results are doubtful; see the notes after them.", "substrate": {"formula": "SrIn2O4", "space_group": "Pnma", "lattice_lengths_A": [9.829, 3.275, 11.516], "face": "(100)", "cells_in_the_ending": 1, "outer_planes_before_relaxing": "O, In₂O at 0.4 Å, O at 1.0 Å, O at 1.4 Å", "on_the_relaxed_bare_face": "each element's outermost atom lies at a depth of 0.0 Å for O, 0.4 Å for In and 3.5 Å for Sr", "hse06_gap_eV": 3.49, "r2scan_rvv10_gap_without_spin_orbit_coupling_eV": 2.58, "spin_orbit_coupling_included": true, "bare_ionisation_energy_eV": 7.34, "bare_electron_affinity_eV": 3.85}, "film": {"formula": "TaSb2", "space_group": "C2/m", "lattice_lengths_A": [10.245, 3.672, 8.328], "face": "(10-1)", "cells_in_the_ending": 1, "outer_planes_before_relaxing": "Sb, Sb at 0.7 Å, Ta at 1.3 Å, Ta at 1.9 Å", "on_the_relaxed_bare_face": "each element's outermost atom lies at a depth of 0.0 Å for Sb and 1.3 Å for Ta", "note": "The lattice lengths are the unstrained crystal's, and the bare levels the strained film's.", "bare_work_function_eV": 4.89}, "fit": "3 cells of TaSb₂(10-1) on 3 of SrIn₂O₄(100), with [101] along [010], in 113.1 Å² and 222 atoms; the film is strained by +4.9% and +4.5% in the plane and −2.5% along its normal", "values": {"electron_barrier_eV": 0.93, "hole_barrier_eV": 2.56, "work_of_separation_J_per_m2": 1.16, "shortest_distance_across_A": 1.82, "interface_dipole_eV": 0.11}, "standard_errors": {}, "definitions": {"electron_barrier_eV": "The substrate's conduction edge less the Fermi level.", "hole_barrier_eV": "The Fermi level less the substrate's valence edge.", "work_of_separation_J_per_m2": "The energy to part the interface into two relaxed slabs, with the film still strained.", "shortest_distance_across_A": "The shortest distance between an atom of the substrate and one of the film.", "interface_dipole_eV": "How far joining raises the film's levels against the substrate's, from where a common vacuum level puts them."}, "search": ["the learned potential PET-MAD, with D3's dispersion, relaxed 48 placings of 3 pairs of endings, and has a work of separation of 1.24 J/m² for this one", "SrIn₂O₄ ends, before relaxing and in one cell of its face, in O, In₂O at 0.4 Å, O at 1.0 Å, O at 1.4 Å", "TaSb₂ ends, before relaxing and in one cell of its face, in Sb, Sb at 0.7 Å, Ta at 1.3 Å, Ta at 1.9 Å"], "other_endings": ["in the same DFT with SrIn₂O₄ ending in O, Sr₂ at 0.4 Å, O at 0.8 Å, O at 1.7 Å, which ranks 0.29 J/m² behind: electron barrier 0.79 eV, hole barrier 2.70 eV, dipole +2.50 eV and work of separation 0.87 J/m², with a bare ionisation energy of 5.09 eV for SrIn₂O₄ and Sb–O nearest across (its joined cell's furthest atom, of Sb, moved 1.59 Å; less sure, for a field in a slab, states deep in a bare slab's gap and a rearranged joined cell)", "in the same DFT with SrIn₂O₄ ending in Sr, O at 0.4 Å, O at 1.2 Å, In₂O at 1.6 Å (the cut goes through a plane of Sr₂, and leaves it partly filled, with Sr), which ranks 0.48 J/m² behind: electron barrier 0.81 eV, hole barrier 2.68 eV, dipole +2.11 eV and work of separation 0.54 J/m², with a bare ionisation energy of 5.46 eV for SrIn₂O₄ and Sb–O nearest across (its joined cell's furthest atom, of Sb, moved 0.78 Å)"], "bonding": "shortest distance across 1.82 Å (Ta–O, the film's atom first); contacts within 1.17 times their covalent radii and 0.7 Å of both atoms' shortest: Ta–O 0.9 per nm² at 1.82 Å, Sb–O 1.8 per nm² at 1.99–2.05 Å, Sb–In 5.3 per nm² at 2.71–3.26 Å, Ta–In 1.8 per nm² at 3.20–3.26 Å", "structure": {"cell_A": [[9.824, 0.0, 0.0], [0.0, 11.516, 0.0], [0.0, 0.0, 44.8]], "symbols": "O Sr Sr O O In O In O O In O In O O Sr Sr O O In O In O O In O In O O Sr Sr O O In O In O O In O In O O Sr Sr O O In O In O O In O In O O Sr Sr O O In O In O O In O In O O Sr Sr O O In O In O O In O In O O Sr Sr O O In O In O O In O In O O Sr Sr O O In O In O O In O In O O Sr Sr O O In O In O O In O In O O Sr Sr O O In O In O O In O In O O Sr Sr O O In O In O O In O In O O Sr Sr O O In O In O O In O In O Sb Sb Ta Ta Sb Sb Sb Sb Ta Ta Sb Sb Sb Sb Ta Ta Sb Sb Sb Sb Ta Ta Sb Sb Sb Sb Ta Ta Sb Sb Sb Sb Ta Ta Sb Sb Sb Sb Ta Ta Sb Sb Sb Sb Ta Ta Sb Sb Sb Sb Ta Ta Sb Sb", "substrate_atoms": 168, "positions_from_the_learned_potential_A": [[2.46, 7.84, 7.02], [0.82, 9.39, 7.22], [2.46, 3.89, 7.51], [0.82, 2.05, 7.75], [0.82, 5.4, 8.48], [2.45, 6.97, 8.88], [2.46, 10.64, 8.8], [2.46, 1.25, 9.0], [0.82, 8.21, 9.61], [2.46, 3.24, 9.98], [0.82, 10.22, 10.36], [0.82, 0.82, 10.49], [0.82, 4.53, 10.52], [2.46, 5.98, 10.86], [2.46, 9.62, 11.73], [0.82, 7.52, 12.1], [2.46, 1.76, 12.21], [0.82, 3.83, 12.58], [0.82, 0.24, 13.42], [2.46, 10.29, 13.81], [2.46, 6.62, 13.82], [2.46, 4.48, 13.92], [0.82, 9.01, 14.39], [2.46, 2.5, 14.83], [0.82, 7.04, 15.3], [0.82, 4.9, 15.4], [0.82, 1.22, 15.41], [2.46, 11.28, 15.8], [2.46, 7.68, 16.64], [0.82, 9.76, 17.01], [2.46, 4.0, 17.12], [0.82, 1.93, 17.49], [0.82, 5.52, 18.33], [2.46, 6.98, 18.73], [2.46, 10.66, 18.73], [2.46, 1.28, 18.84], [0.82, 8.26, 19.3], [2.46, 3.25, 19.74], [0.82, 10.24, 20.21], [0.82, 0.86, 20.32], [0.82, 4.53, 20.32], [2.46, 6.02, 20.71], [2.46, 9.6, 21.56], [0.83, 7.55, 21.82], [2.46, 1.74, 22.0], [0.83, 3.83, 22.35], [0.8, 0.18, 23.2], [2.46, 10.26, 23.76], [2.5, 6.66, 23.63], [2.47, 4.43, 23.84], [0.8, 8.94, 24.02], [2.47, 2.42, 24.41], [0.82, 7.02, 24.88], [0.81, 4.89, 25.07], [0.87, 1.26, 25.09], [2.44, 11.45, 25.62], [5.73, 7.84, 7.02], [4.09, 9.39, 7.22], [5.73, 3.89, 7.51], [4.09, 2.05, 7.75], [4.09, 5.4, 8.48], [5.73, 6.97, 8.88], [5.73, 10.64, 8.8], [5.73, 1.25, 9.0], [4.09, 8.21, 9.61], [5.73, 3.24, 9.98], [4.09, 10.22, 10.36], [4.09, 0.82, 10.49], [4.09, 4.53, 10.52], [5.73, 5.98, 10.86], [5.73, 9.62, 11.73], [4.09, 7.52, 12.1], [5.73, 1.76, 12.21], [4.09, 3.83, 12.58], [4.09, 0.24, 13.42], [5.73, 10.29, 13.81], [5.73, 6.62, 13.82], [5.73, 4.48, 13.92], [4.09, 9.01, 14.39], [5.73, 2.5, 14.83], [4.09, 7.04, 15.3], [4.09, 4.9, 15.4], [4.09, 1.22, 15.41], [5.73, 11.28, 15.8], [5.73, 7.68, 16.64], [4.09, 9.76, 17.01], [5.73, 4.0, 17.12], [4.09, 1.93, 17.49], [4.09, 5.52, 18.33], [5.73, 6.98, 18.73], [5.73, 10.66, 18.73], [5.73, 1.28, 18.84], [4.09, 8.26, 19.3], [5.73, 3.25, 19.74], [4.09, 10.24, 20.21], [4.09, 0.86, 20.32], [4.09, 4.53, 20.32], [5.73, 6.01, 20.73], [5.74, 9.59, 21.56], [4.1, 7.54, 21.89], [5.73, 1.73, 22.02], [4.1, 3.84, 22.37], [4.13, 0.17, 23.26], [5.72, 10.26, 23.68], [5.9, 6.57, 23.86], [5.65, 4.43, 23.81], [4.11, 8.92, 24.13], [5.73, 2.42, 24.49], [4.14, 7.01, 25.07], [4.08, 4.89, 25.14], [4.05, 1.25, 25.17], [5.65, 11.3, 25.73], [9.01, 7.84, 7.02], [7.37, 9.39, 7.22], [9.01, 3.89, 7.51], [7.37, 2.05, 7.75], [7.37, 5.4, 8.48], [9.0, 6.97, 8.88], [9.01, 10.64, 8.8], [9.01, 1.25, 9.0], [7.37, 8.21, 9.61], [9.01, 3.24, 9.98], [7.37, 10.22, 10.36], [7.37, 0.82, 10.49], [7.37, 4.53, 10.52], [9.01, 5.98, 10.86], [9.01, 9.62, 11.73], [7.37, 7.52, 12.1], [9.01, 1.76, 12.21], [7.37, 3.83, 12.58], [7.37, 0.24, 13.42], [9.01, 10.29, 13.81], [9.01, 6.62, 13.82], [9.01, 4.48, 13.92], [7.37, 9.01, 14.39], [9.01, 2.5, 14.83], [7.37, 7.04, 15.3], [7.37, 4.9, 15.4], [7.37, 1.22, 15.41], [9.01, 11.28, 15.8], [9.01, 7.68, 16.64], [7.37, 9.76, 17.01], [9.01, 4.0, 17.12], [7.37, 1.93, 17.49], [7.37, 5.52, 18.33], [9.01, 6.98, 18.73], [9.01, 10.66, 18.73], [9.01, 1.28, 18.84], [7.37, 8.26, 19.3], [9.01, 3.25, 19.74], [7.37, 10.24, 20.21], [7.37, 0.86, 20.32], [7.37, 4.53, 20.32], [9.01, 6.0, 20.73], [9.0, 9.58, 21.52], [7.36, 7.48, 21.97], [9.0, 1.73, 21.99], [7.35, 3.95, 22.5], [7.34, 0.22, 23.34], [9.01, 10.27, 23.59], [8.82, 6.56, 23.81], [9.08, 4.42, 23.74], [7.38, 9.01, 24.08], [8.96, 2.41, 24.4], [7.37, 7.32, 25.33], [7.31, 5.03, 26.22], [7.35, 1.31, 25.27], [9.09, 11.31, 25.52], [1.67, 10.77, 37.78], [5.41, 10.76, 37.22], [3.52, 1.17, 36.42], [0.49, 8.85, 35.91], [8.0, 10.77, 35.66], [2.23, 10.76, 34.62], [5.12, 8.85, 34.07], [9.1, 8.86, 33.35], [6.98, 10.78, 32.83], [3.9, 10.77, 32.11], [1.75, 8.88, 31.71], [5.74, 1.21, 30.91], [8.44, 10.78, 30.41], [2.81, 10.8, 29.31], [0.47, 1.08, 29.18], [7.34, 8.55, 28.36], [5.69, 10.83, 27.72], [8.88, 10.79, 27.42], [1.67, 6.93, 37.78], [5.41, 6.92, 37.22], [3.52, 8.85, 36.42], [0.49, 5.01, 35.91], [8.0, 6.93, 35.66], [2.23, 6.92, 34.62], [5.12, 5.01, 34.07], [9.1, 5.02, 33.35], [6.98, 6.94, 32.83], [3.87, 6.93, 32.16], [1.73, 5.01, 31.72], [5.76, 8.83, 30.88], [8.49, 6.86, 30.35], [2.71, 6.96, 29.44], [0.51, 9.02, 29.2], [7.26, 4.88, 28.03], [5.15, 6.96, 27.72], [9.65, 7.03, 27.4], [1.67, 3.09, 37.78], [5.41, 3.09, 37.22], [3.52, 5.01, 36.42], [0.49, 1.17, 35.91], [8.0, 3.1, 35.66], [2.23, 3.09, 34.62], [5.12, 1.17, 34.07], [9.1, 1.18, 33.35], [6.98, 3.1, 32.83], [3.86, 3.09, 32.17], [1.74, 1.16, 31.69], [5.73, 5.01, 30.88], [8.54, 3.16, 30.4], [2.76, 3.07, 29.44], [0.51, 4.96, 29.18], [7.35, 1.5, 28.5], [5.14, 2.95, 27.61], [9.59, 3.02, 27.29]], "relaxed_positions_A": [[2.46, 7.84, 7.02], [0.82, 9.39, 7.22], [2.46, 3.89, 7.51], [0.82, 2.05, 7.75], [0.82, 5.4, 8.48], [2.45, 6.97, 8.88], [2.46, 10.64, 8.8], [2.46, 1.25, 9.0], [0.82, 8.21, 9.61], [2.46, 3.24, 9.98], [0.82, 10.22, 10.36], [0.82, 0.82, 10.49], [0.82, 4.53, 10.52], [2.46, 5.98, 10.86], [2.46, 9.62, 11.73], [0.82, 7.52, 12.1], [2.46, 1.76, 12.21], [0.82, 3.83, 12.58], [0.82, 0.24, 13.42], [2.46, 10.29, 13.81], [2.46, 6.62, 13.82], [2.46, 4.48, 13.92], [0.82, 9.01, 14.39], [2.46, 2.5, 14.83], [0.82, 7.04, 15.3], [0.82, 4.9, 15.4], [0.82, 1.22, 15.41], [2.46, 11.28, 15.8], [2.46, 7.68, 16.64], [0.82, 9.76, 17.01], [2.46, 4.0, 17.12], [0.82, 1.93, 17.49], [0.82, 5.52, 18.33], [2.46, 6.98, 18.73], [2.46, 10.66, 18.73], [2.46, 1.28, 18.84], [0.82, 8.26, 19.3], [2.46, 3.25, 19.74], [0.82, 10.24, 20.21], [0.82, 0.86, 20.32], [0.82, 4.53, 20.32], [2.46, 6.02, 20.7], [2.46, 9.6, 21.55], [0.83, 7.54, 21.83], [2.46, 1.75, 22.0], [0.81, 3.83, 22.37], [0.8, 0.19, 23.19], [2.47, 10.26, 23.75], [2.48, 6.65, 23.62], [2.46, 4.43, 23.84], [0.8, 8.94, 24.02], [2.47, 2.41, 24.42], [0.82, 7.03, 24.9], [0.82, 4.9, 25.09], [0.88, 1.24, 25.09], [2.45, 11.43, 25.63], [5.73, 7.84, 7.02], [4.09, 9.39, 7.22], [5.73, 3.89, 7.51], [4.09, 2.05, 7.75], [4.09, 5.4, 8.48], [5.73, 6.97, 8.88], [5.73, 10.64, 8.8], [5.73, 1.25, 9.0], [4.09, 8.21, 9.61], [5.73, 3.24, 9.98], [4.09, 10.22, 10.36], [4.09, 0.82, 10.49], [4.09, 4.53, 10.52], [5.73, 5.98, 10.86], [5.73, 9.62, 11.73], [4.09, 7.52, 12.1], [5.73, 1.76, 12.21], [4.09, 3.83, 12.58], [4.09, 0.24, 13.42], [5.73, 10.29, 13.81], [5.73, 6.62, 13.82], [5.73, 4.48, 13.92], [4.09, 9.01, 14.39], [5.73, 2.5, 14.83], [4.09, 7.04, 15.3], [4.09, 4.9, 15.4], [4.09, 1.22, 15.41], [5.73, 11.28, 15.8], [5.73, 7.68, 16.64], [4.09, 9.76, 17.01], [5.73, 4.0, 17.12], [4.09, 1.93, 17.49], [4.09, 5.52, 18.33], [5.73, 6.98, 18.73], [5.73, 10.66, 18.73], [5.73, 1.28, 18.84], [4.09, 8.26, 19.3], [5.73, 3.25, 19.74], [4.09, 10.24, 20.21], [4.09, 0.86, 20.32], [4.09, 4.53, 20.32], [5.73, 6.0, 20.73], [5.73, 9.6, 21.54], [4.1, 7.54, 21.89], [5.72, 1.74, 22.03], [4.1, 3.84, 22.37], [4.13, 0.18, 23.27], [5.71, 10.27, 23.66], [5.89, 6.58, 23.85], [5.65, 4.43, 23.81], [4.11, 8.92, 24.1], [5.73, 2.42, 24.48], [4.12, 7.01, 25.05], [4.08, 4.89, 25.11], [4.05, 1.25, 25.19], [5.66, 11.28, 25.73], [9.01, 7.84, 7.02], [7.37, 9.39, 7.22], [9.01, 3.89, 7.51], [7.37, 2.05, 7.75], [7.37, 5.4, 8.48], [9.0, 6.97, 8.88], [9.01, 10.64, 8.8], [9.01, 1.25, 9.0], [7.37, 8.21, 9.61], [9.01, 3.24, 9.98], [7.37, 10.22, 10.36], [7.37, 0.82, 10.49], [7.37, 4.53, 10.52], [9.01, 5.98, 10.86], [9.01, 9.62, 11.73], [7.37, 7.52, 12.1], [9.01, 1.76, 12.21], [7.37, 3.83, 12.58], [7.37, 0.24, 13.42], [9.01, 10.29, 13.81], [9.01, 6.62, 13.82], [9.01, 4.48, 13.92], [7.37, 9.01, 14.39], [9.01, 2.5, 14.83], [7.37, 7.04, 15.3], [7.37, 4.9, 15.4], [7.37, 1.22, 15.41], [9.01, 11.28, 15.8], [9.01, 7.68, 16.64], [7.37, 9.76, 17.01], [9.01, 4.0, 17.12], [7.37, 1.93, 17.49], [7.37, 5.52, 18.33], [9.01, 6.98, 18.73], [9.01, 10.66, 18.73], [9.01, 1.28, 18.84], [7.37, 8.26, 19.3], [9.01, 3.25, 19.74], [7.37, 10.24, 20.21], [7.37, 0.86, 20.32], [7.37, 4.53, 20.32], [9.0, 6.0, 20.73], [9.0, 9.58, 21.51], [7.36, 7.48, 21.97], [9.0, 1.76, 22.01], [7.36, 3.94, 22.51], [7.34, 0.24, 23.32], [9.01, 10.28, 23.56], [8.82, 6.59, 23.81], [9.06, 4.45, 23.78], [7.37, 9.03, 24.02], [8.98, 2.43, 24.49], [7.34, 7.38, 25.32], [7.41, 5.02, 26.13], [7.34, 1.3, 25.25], [9.08, 11.31, 25.51], [1.65, 10.76, 37.83], [5.39, 10.75, 37.27], [3.5, 1.16, 36.46], [0.47, 8.84, 35.96], [7.98, 10.76, 35.71], [2.21, 10.75, 34.67], [5.1, 8.83, 34.12], [9.08, 8.85, 33.4], [6.96, 10.77, 32.87], [3.87, 10.77, 32.13], [1.68, 8.88, 31.72], [5.74, 1.22, 30.95], [8.46, 10.74, 30.39], [2.89, 10.79, 29.26], [0.52, 1.08, 29.12], [7.33, 8.47, 28.33], [5.74, 10.79, 27.73], [8.85, 10.75, 27.41], [1.65, 6.92, 37.83], [5.39, 6.91, 37.27], [3.5, 8.83, 36.46], [0.47, 5.0, 35.96], [7.98, 6.92, 35.71], [2.21, 6.91, 34.67], [5.1, 5.0, 34.12], [9.08, 5.01, 33.4], [6.96, 6.93, 32.87], [3.85, 6.93, 32.21], [1.7, 5.01, 31.71], [5.76, 8.81, 30.92], [8.47, 6.83, 30.35], [2.75, 6.94, 29.49], [0.61, 9.04, 29.16], [7.27, 4.88, 27.93], [5.13, 6.92, 27.67], [9.67, 7.07, 27.43], [1.65, 3.08, 37.83], [5.39, 3.07, 37.27], [3.5, 5.0, 36.46], [0.47, 1.16, 35.96], [7.98, 3.08, 35.71], [2.21, 3.07, 34.67], [5.1, 1.16, 34.12], [9.08, 1.17, 33.4], [6.96, 3.09, 32.87], [3.84, 3.08, 32.22], [1.68, 1.15, 31.68], [5.72, 5.0, 30.93], [8.54, 3.17, 30.4], [2.79, 3.07, 29.46], [0.53, 4.95, 29.16], [7.36, 1.48, 28.51], [5.16, 2.97, 27.6], [9.52, 2.99, 27.32]], "largest_force_eV_per_A": 0.069}, "notes_on_the_results": {"warnings": ["TaSb₂ has few states at its Fermi level, which its faces, strain or doping can therefore move, and it's calculated without spin–orbit coupling.", "The crystals have begun to react or mix, and the values include that. These atoms have lost at least half of their shortest bonds to their own crystal, and are bonded to the other: 1 O of SrIn₂O₄ (from In to Ta)."]}, "run_times": ["structure search with the learned potential PET-MAD and D3 (222 atoms): 765 s on 16 vCPUs (AMD EPYC).", "r²SCAN+rVV10 potentials and edges of a bulk crystal in our DFT code (28 atoms): 10 s on 16 vCPUs (AMD EPYC).", "HSE06 band edges of a bulk crystal in our DFT code (28 atoms): 8 s on 60 vCPUs (AMD EPYC).", "r²SCAN+rVV10 relaxation of a slab in our DFT code, 7 runs (54 to 222 atoms): 133 to 2,449 s each on 16 vCPUs (Intel Xeon).", "r²SCAN+rVV10 single point of a slab in our DFT code, 6 runs (168 to 222 atoms): 319 to 1,050 s each on 60 vCPUs (AMD EPYC, Intel Xeon).", "r²SCAN+rVV10 single point of a slab in our DFT code (54 atoms): 97 s on 16 vCPUs (Intel Xeon)."]}